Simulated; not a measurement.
{"formula": "CuTcF7", "space_group": "C2/c", "property": "band gap", "method": {"name": "HSE06, without phonons or spin–orbit coupling", "program": "dft", "known_error": "In our tests on 44 magnetic insulators of 3d metals, HSE06 missed the measured gap, mostly an edge of absorption, by 0.7 eV on average, and was usually too wide."}, "notes": ["Coordinates of k are in the reciprocal axes of the conventional cell.", "The remaining notes are on the crystal's structure and ground state.", "r²SCAN can choose the wrong magnetic order, or give one to a crystal that really has none."], "structure": {"cell": {"a": 12.87, "b": 6.891, "c": 7.098, "beta": 119.78}, "sites": [["Cu", "4a", 0, 0, 0], ["Tc", "4c", 0.25, 0.25, 0], ["F", "4e", 0, 0.0773, 0.25], ["F", "8f", 0.1198, 0.2043, 0.0586], ["F", "8f", 0.1429, 0.2193, 0.704], ["F", "8f", 0.2188, 0.4888, 0.4763]], "relaxed_in": "r²SCAN", "starting_structure": "a guess, made by putting other elements into another crystal's structure, and relaxing or resizing it with learned potentials"}, "values": {"band_gap_eV": 2.3, "gap_type": "indirect, but nearly direct", "valence_top_at": "zone-boundary point k = (0, 0, 0.5)", "conduction_bottom_at": "zone-boundary point k = (0.5, 0.5, −0.5)", "least_direct_gap_eV": 2.31, "least_direct_gap_at": "zone-boundary point k = (0, 0, 0.5)"}, "ground_state": {"method": "r²SCAN", "program": "dft", "energy_above_hull_meV_per_atom": 0, "band_gap_eV": 0.55, "magnetic_order": "antiferromagnetic"}, "notes_on_the_results": {"notes": ["The remaining notes are on the crystal's structure and ground state.", "The crystal's relaxation began in space group Imma with 18 atoms in the primitive cell, and didn't keep that symmetry."]}, "run_times": {"this_property": ["HSE06 single point with band energies (18 atoms, 3×3×3 k-mesh, bands at 8 k-points, spin-polarised): 2.2 min on 16 vCPUs (Intel Xeon)."]}}